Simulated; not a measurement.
{"property": "local vibrational modes of a defect", "host": "polar orthorhombic HfO₂", "formula": "HfO2", "defect": "Sr on a site of Hf paired with an interstitial H", "symbol": "Sr_Hf–H_i", "charge": "-3", "space_group_of_the_host": "Pca2_1", "series": ["Local modes of an interstitial H paired with another defect, in polar orthorhombic HfO₂", "Local modes of Sr_Hf–H_i in polar orthorhombic HfO₂, by charge", "Local modes of Sr_Hf–H_i(-3) across hosts"], "method": "Every value is calculated by DFT, and not measured, in the plane-wave PAW program VASP 6.6.1, and is in the meta-GGA r²SCAN unless it's under another method's name. The cell has 96 sites, on the lattice of r²SCAN in our DFT code, with one mean-value k-point, a cutoff of 500 eV and the PAW files H_GW, Hf_sv_GW, O_GW_new and Sr_sv_GW. Its charge has a uniform background, and its forces no correction for that. Each run began with a rough one in PBEsol, from neutral atoms, whose mismatch in charge can set off a BRMIX warning there. The form and spin that it starts from were the lowest at this charge in HSE06, in a search of many sites, shapes and spins in our DFT code, on an earlier build, in which this charge is stable for some Fermi levels. That leaves out states whose carrier spreads into the host's bands. Such a search misses a lower form in about 4% of cases. r²SCAN relaxed that start, and moved the light atom (H#1) by ±0.02 Å along three axes. The other force constants began as the perfect supercell's in r²SCAN, with guessed springs for new bonds. Those that a local mode needs were then calculated, by further moves along it, until at least 95% of it lay along calculated moves. That analysis is by our own code. To compare methods, the screened hybrid HSE06 and the GGAs PBEsol and RPBE were each set to relax the defect in that cell, and to move it there along the highest of those modes, up to three (only the highest of a degenerate set), allowing for a small change in their shape. All keep that one lattice. Each method's own would change its values. There is no dispersion term, spin–orbit coupling, temperature or zero-point expansion of the lattice.", "lab_check": "For modes of H, r²SCAN passed a check against 43 measured lines, mostly stretches, in Si, Ge, III–V and II–VI compounds and oxides. Taking the anharmonic fundamental where one is given, it was 3.3% off on average and 12% at worst, and its changes between defects in one host were 15% off, with the right sign in all 61 that were over 3%. Ten of those stretches have only a harmonic value, which was 5% too high on average. With the same anharmonic shifts, HSE06 was about 4% off (mostly too high), PBEsol 6% (mostly too low) and RPBE 3%. Over both H and heavier atoms, 45 isotope shifts were 4.6% off. Most of the measured lines were read in abstracts, reviews and tables, and no mode in a gap of the host's bands was among them.", "known_error": "In 95 defects in oxides, nitrides and other crystals with wide gaps, a cell of about twice this size changed local modes by 0.5% on average and 2.6% at most, but for one that relaxed otherwise. A 2×2×2 k-mesh changed those of about 120 defects by 0.2% on average and 3% at most. Harder PAW files at 950 eV changed 115 defects' modes by 0.5% on average and 7% at most. Moving every atom changed three defects' by at most 0.2%. A mode near a band's edge can count as local in one cell and not in another, and one can be missed if it's weakly localised, above all in a gap, or if it lies mostly on a displaced neighbour. Under 1,000 cm⁻¹ HSE06's values, which come from its forces, are now and then rough. ", "definitions": "A local mode here lies outside the perfect crystal's phonon bands (over 1% above their top, or in a gap and 2.5% clear of them), and has at least 30% of its kinetic energy on the light atoms and their neighbours. The defect's other atoms may have modes of their own, which are given apart, and only where they were calculated and lie over 2% above the bands. The point group is that of the atoms within about 3 Å of the defect, to 0.05 Å. Modes that it makes degenerate are given as one, at their mean, since the cell's shape and its k-points can split them, and can lower the point group too. Wavenumbers are harmonic unless they're called anharmonic, and are for each element's commonest isotope. Whether a mode shows in infrared absorption or Raman scattering isn't calculated. A light atom's force constants and own wavenumbers are with every other atom held, along its three principal axes, and aren't lines of a spectrum. Its quartiles are those of the wavenumbers among which its kinetic energy along that axis is shared once all atoms move. Inside the host's bands these are rough, since they rest mostly on the perfect crystal's force constants, and are no sharp lines. A small v is a vacancy.", "structure_in_r²SCAN": {"shape": "One H lies between the sites, with 2 Hf at 2.01 to 2.03 Å, 4 O at 2.20 to 2.31 Å and 1 Sr at 2.35 Å. One Sr lies on a 7-fold site of Hf, with 7 O at 2.33 to 2.50 Å and 1 H at 2.35 Å. Those two atoms are 2.35 Å apart. Of the host's other atoms, these have drawn together: Hf–O from 3.25 to 2.21 Å.", "point_group": "C1", "atoms_Å": {"H#1": "0.000 0.000 0.000", "Hf#2": "-0.158 -0.280 1.982", "Hf#3": "1.967 -0.251 -0.452", "O#4": "0.989 -1.800 0.785", "O#5": "0.891 0.910 -1.853", "O#6": "1.636 0.718 1.410", "O#7": "-1.778 -1.258 0.756", "Sr#8": "-0.426 2.266 -0.474"}, "largest_force_left_eV/Å": 0.005}, "electrons_in_r²SCAN": {"net_spin_μB": 0, "least_gap_within_one_spin_at_the_k_point_eV": 4.42, "energies_of_other_net_spins_above_it_unrelaxed_eV": {"2 μB": 4.59}}, "top_of_the_host's_phonon_bands_in_r²SCAN": "786 cm⁻¹, from the force constants of a perfect cell of 144 sites. Those lack the long-range field of the longest longitudinal optical waves, which may lie higher, or in a gap. Without that field a gap among the optical bands can also close, and a mode in it then isn't listed.", "local_modes": [{"r²SCAN_wavenumber_cm⁻¹": 1486, "degeneracy": 1, "lies": "89% above the host's phonon bands", "shares_of_its_kinetic_energy": {"H#1": 0.98}, "moves_for_a_longest_of_1": {"H#1": "0.03 -0.59 0.81"}, "changes_of_bonds_with_those_moves": {"H#1–Hf#2": -0.88, "H#1–O#4": -0.8, "H#1–O#5": 0.91, "H#1–O#6": -0.34, "H#1–O#7": -0.57, "H#1–Sr#8": 0.74}, "isotopes_in_r²SCAN": [{"change": "D in place of H at H#1", "wavenumber_cm⁻¹": 1062, "shift_cm⁻¹": -423.1, "ratio_of_H's_to_D's": 1.398}], "by_method_cm⁻¹": {"r²SCAN": 1486, "HSE06": 1471, "PBEsol": 1425, "RPBE": 1475}, "methods'_range_as_%_of_their_mean": 4.1}, {"r²SCAN_wavenumber_cm⁻¹": 1291, "degeneracy": 1, "lies": "64% above the host's phonon bands", "shares_of_its_kinetic_energy": {"H#1": 0.96}, "moves_for_a_longest_of_1": {"H#1": "-0.98 0.13 0.13"}, "changes_of_bonds_with_those_moves": {"H#1–Hf#2": -0.18, "H#1–Hf#3": 1.0, "H#1–O#4": 0.53, "H#1–O#5": 0.45, "H#1–O#6": 0.61, "H#1–O#7": -0.75, "H#1–Sr#8": -0.28}, "isotopes_in_r²SCAN": [{"change": "D in place of H at H#1", "wavenumber_cm⁻¹": 935, "shift_cm⁻¹": -356.2, "ratio_of_H's_to_D's": 1.381}], "by_method_cm⁻¹": {"r²SCAN": 1291, "HSE06": 1293, "PBEsol": 1259, "RPBE": 1282}, "methods'_range_as_%_of_their_mean": 2.7}, {"r²SCAN_wavenumber_cm⁻¹": 1147, "degeneracy": 1, "lies": "46% above the host's phonon bands", "shares_of_its_kinetic_energy": {"H#1": 0.93, "O#6": 0.02, "O#4": 0.02}, "moves_for_a_longest_of_1": {"H#1": "-0.18 -0.80 -0.58"}, "changes_of_bonds_with_those_moves": {"H#1–Hf#2": 0.45, "H#1–O#4": -0.4, "H#1–O#6": 0.78, "H#1–O#7": -0.4, "H#1–Sr#8": 0.62}, "isotopes_in_r²SCAN": [{"change": "D in place of H at H#1", "wavenumber_cm⁻¹": 852, "shift_cm⁻¹": -295.5, "ratio_of_H's_to_D's": 1.347}], "by_method_cm⁻¹": {"r²SCAN": 1147, "HSE06": 1148, "PBEsol": 1083, "RPBE": 1108}, "methods'_range_as_%_of_their_mean": 5.8}], "light_atoms_in_r²SCAN": [{"atom": "H#1", "neighbours_Å": {"Hf#2": 2.008, "Hf#3": 2.034, "O#4": 2.199, "O#5": 2.248, "O#6": 2.276, "O#7": 2.305, "Sr#8": 2.354}, "principal_axes": [{"axis": "0.03 -0.59 0.81", "force_constant_eV/Å²": 8.04, "own_wavenumber_cm⁻¹": 1473, "quartiles_cm⁻¹": [1490, 1490, 1490]}, {"axis": "0.98 -0.12 -0.13", "force_constant_eV/Å²": 5.99, "own_wavenumber_cm⁻¹": 1271, "quartiles_cm⁻¹": [1290, 1290, 1290]}, {"axis": "0.17 0.80 0.57", "force_constant_eV/Å²": 4.62, "own_wavenumber_cm⁻¹": 1117, "quartiles_cm⁻¹": [1150, 1150, 1150]}], "harmonic_zero_point_energy_saved_by_D_meV": 69}], "bonds_by_method_Å": {"mean from H#1 to Hf#2 and Hf#3": {"r²SCAN": 2.021, "HSE06": 2.024, "PBEsol": 2.03, "RPBE": 2.021}}, "host_crystal": {"primitive_cell_Å": ["0.0000 5.0301 0.0000", "0.0000 0.0000 5.0588", "5.2461 0.0000 0.0000"], "supercell_matrices": {"96 sites": [[0, 0, 2], [1, 2, 0], [-2, 0, 1]]}}, "run_times": ["r²SCAN relaxation, force constants and local modes, in VASP, in the small cell (97 atoms): 4,417 s on 16 vCPUs (AMD EPYC).", "HSE06 relaxation and displacements, in VASP, in the small cell (97 atoms): 7,652 s on 32 vCPUs (Intel Xeon).", "PBEsol relaxation and displacements, in VASP, in the small cell (97 atoms): 1,627 s on 16 vCPUs (AMD EPYC).", "RPBE relaxation and displacements, in VASP, in the small cell (97 atoms): 2,122 s on 16 vCPUs (AMD EPYC).", "r²SCAN single point at another spin, in VASP, in the small cell (97 atoms): 301 s on 32 vCPUs (AMD EPYC)."]}